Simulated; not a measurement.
{"reaction": "MoOCl4 + CH3CH2OH → MoO(CH3CH2O)Cl3 + HCl", "what": "Protolysis in the gas: the CH3CH2O of CH3CH2OH takes the place of Cl on Mo, and that leaves with its H.", "about": "One reaction of two uncharged molecules in the gas. The first is a precursor for atomic layer or chemical vapour deposition, a fragment of one or the product of its earlier exchanges, and the other a co-reactant, etchant, by-product or radical that it may meet. Such reactions run where doses overlap, and are only analogues of those on a surface. The reaction was listed by rule, so the same pair may react faster in another way, and its molecules may never have been made. Each is taken as a monomer, though some, such as BH3 and many of Al's, dimerise. Formulas show which atoms are joined, and no multiple bonds.", "method": {"program": "PySCF 2.15.1, in Gaussian basis sets with density fitting. Elements beyond Kr have scalar-relativistic core potentials, and lighter ones no relativity.", "search": "The learned potential OrbMol-v2 searched each molecule's shapes, conformers and spins. It sought the path from random guesses with the bonds half made, and by drawing the free molecules together, and followed each saddle down on both sides. Isomers of one complex are taken to interconvert freely.", "structures": "The lowest few forms of each molecule and the lowest path's saddles were relaxed in ωB97X-D3(BJ), in def2-TZVP with def2-SVP on C and H. So were that path's intermediates, and the reactants' complex and the deepest one where the potential binds them by over 34 kJ/mol, in one whole spin. That functional also gave the harmonic vibrations (by finite differences), the dipoles, the Mayer bond orders and the Hirshfeld charges, whose free atoms are spherical, spin-restricted Hartree–Fock ones.", "energies": "Single points on those structures in def2-TZVPD, with no counterpoise correction. ωB97M-V is the main method, and each molecule has the spin that is lowest in it. Open shells are unrestricted, and so is a singlet saddle, pair's complex or molecule with a partly filled d shell, where ωB97X-D3(BJ) finds that lower. Those states were tested for stability only in that functional, from which the others start. The d⁰ molecules of Cr, Ru and Os were tested too, unless a doubt says otherwise, but are taken as open shells only where all four functionals prefer that by 8 kJ/mol or more, since exact exchange favours it. Other singlet molecules are restricted and untested. r²SCAN has no exact exchange, and usually puts barriers too low. Spin–orbit coupling is left out, but for the levels of free O, OH and halogen atoms, which are from separate first-order PBE0 runs in our DFT code.", "CCSD(T)": "On restricted Hartree–Fock orbitals with a frozen core, in def2-TZVPP, plus MP2's change on going to def2-QZVPP. It isn't extrapolated to a complete basis. Transition metals' outer s and p shells, and the d shells of Ga to Br and In to I, are correlated in these valence bases with no counterpoise correction, which overbinds their saddles and complexes (by up to 26 kJ/mol, or 39%, in a few tests in MP2).", "thermal_terms": "Ideal gases at 1 bar, of rigid rotors with unscaled harmonic vibrations, each in one conformer. The entropy of modes under about 100 cm⁻¹ is damped by Grimme's formula. All the methods share these terms.", "rates": "Transition-state theory from the free reactants over each saddle, with Eckart's tunnelling. That is in series with their meeting, as hard spheres 5 Å across, and with the products' parting, by detailed balance with such a meeting (or for a single product, with its falling apart at kT/h). They're forward rates, in the limit of high pressure, with any complex in a steady state. An error of 10 kJ/mol changes one eightfold at 300 °C. The shared entropies' error can be tenfold too, and isn't in the spread."}, "known_errors": ["Against measurements on small molecules, ωB97M-V missed three of our five marks. Its reaction enthalpies are off by 7 kJ/mol on average (8%) in 27 cases with no transition metal, which passed, and by 20 (24%) in 14 with one, which missed. Its 16 rates of abstraction are off threefold on average, which passed. Its 12 other rates are off twentyfold, and their changes between like cases by 106%, which missed. The worst are its only two of transition metals: Ti(NMe2)4 with NH3 is ten million times too slow, for no known reason, and Fe(CO)4 with H2, which changes spin, 20,000 times too fast. Its 20 activation energies are off by 7 kJ/mol (42%), which missed. In that order CCSD(T), which lacks that Ti case, is off by 6%, 16%, elevenfold, eightfold and 21%. Four more cases have no calculated rate. Nearly all the rates are of silanes and germanes, and none is of Mo, W, Ru, Rh or Ir, nor of an exchange between centres, a silylation, an addition to an oxo or a transfer of O.", "In 47 random cases with a rate, most of them small, a separate search from other random starts gave one over ten times higher in 1 (2%), by 300,000 times, and over ten times lower in 2.", "DFT refines only the potential's lowest saddle for a stage, unless that fails. "], "molecules": {"MoOCl4": {"spin": "singlet", "reacting_bonds": ["Mo–Cl 2.27 Å, order 1.09"], "charges_e": ["Mo +0.82"], "dipole_D": 0.01, "symmetry_number": 4}, "CH3CH2OH": {"spin": "singlet", "reacting_bonds": ["H–O 0.96 Å, order 0.98"], "dipole_D": 1.66, "symmetry_number": 1}, "MoO(CH3CH2O)Cl3": {"spin": "singlet", "reacting_bonds": ["Mo–O 1.82 Å, order 1.13"], "charges_e": ["Mo +0.85"], "dipole_D": 4.28, "symmetry_number": 1}, "HCl": {"spin": "singlet", "reacting_bonds": ["H–Cl 1.28 Å, order 0.99"], "dipole_D": 1.26, "symmetry_number": 1}}, "reaction_enthalpy_at_298_K_kJ_mol": {"ωB97M-V": -44.6, "PW6B95-D3(BJ)": -36.6, "PBE0-D3(BJ)": -35.9, "r²SCAN-D4": -40.0, "CCSD(T)": -45.8, "range": "9.9 kJ/mol, 24% of their mean size", "signs": "agree"}, "of_which_zero_point_kJ_mol": -9.1, "reaction_entropy_at_298_K_J_mol_K": -19.0, "ωB97M-V_reaction_free_energy_at_1_bar_kJ_mol": {"100 °C": -37.1, "200 °C": -34.8, "300 °C": -32.5, "400 °C": -30.2}, "paths": [{"whole_spin": "singlet", "tries": 176, "path": "The lowest found. A lower one may exist.", "stages": [{"saddle_between": "the reactants' complex and the products' complex, by descents in DFT", "imaginary_mode_cm-1": "858i", "enthalpy_over_the_free_reactants_at_298_K_kJ_mol": {"ωB97M-V": -3.2, "PW6B95-D3(BJ)": 0.4, "PBE0-D3(BJ)": -5.4, "r²SCAN-D4": -15.2, "CCSD(T)": -4.0, "range": "15.6 kJ/mol, of values near zero", "signs": "too near zero to tell"}, "of_which_zero_point_kJ_mol": -8.1, "entropy_at_298_K_J_mol_K": -173.3, "parting": ["Mo–Cl 2.79 Å, order 0.49", "H–O 1.25 Å, order 0.36"], "forming": ["Mo–O 2.00 Å, order 0.67", "H–Cl 1.51 Å, order 0.57"], "charge_on_the_first_reactants_atoms_e": -0.09, "structure_Å": "Mo 0.00 0.00 0.00; Cl -1.13 1.31 1.43; Cl 1.58 -0.48 1.55; Cl 1.74 2.13 -0.52; Cl -1.15 0.94 -1.76; O -0.82 -1.41 0.03; C 0.58 -2.21 -2.75; H 1.06 -2.93 -2.07; H 0.62 -2.62 -3.77; H -0.48 -2.11 -2.47; C 1.29 -0.88 -2.71; H 2.32 -0.96 -3.09; H 0.76 -0.12 -3.31; O 1.40 -0.37 -1.37; H 1.84 0.79 -1.22"}], "lowest_complexes_found": [{"what": "the reactants' complex", "enthalpy_over_the_free_reactants_at_298_K_kJ_mol": {"ωB97M-V": -70.5, "PW6B95-D3(BJ)": -65.9, "PBE0-D3(BJ)": -63.1, "r²SCAN-D4": -65.4, "range": "7.4 kJ/mol, 11% of their mean size", "signs": "agree"}, "entropy_at_298_K_J_mol_K": -153.8, "parting": ["Mo–Cl 2.31 Å, order 1.03", "H–O 0.97 Å, order 0.94"], "forming": ["Mo–O 2.39 Å, order 0.24", "H–Cl 2.65 Å, order 0.00"], "charge_on_the_first_reactants_atoms_e": -0.14}]}], "rates": {"°C": [100, 200, 300, 400], "log10_rate_constant_cm3_per_molecule_and_s": {"ωB97M-V": [-15.1, -15.0, -15.0, -14.9], "PW6B95-D3(BJ)": [-15.5, -15.4, -15.3, -15.1], "PBE0-D3(BJ)": [-14.8, -14.8, -14.8, -14.7], "r²SCAN-D4": [-13.4, -13.7, -13.9, -14.0], "CCSD(T)": [-15.0, -14.9, -14.9, -14.8], "range": [2.1, 1.7, 1.4, 1.1]}, "ωB97M-V_log10_chance_per_collision": [-5.6, -5.6, -5.6, -5.6], "ωB97M-V_limited_at_300_°C_by": "a saddle", "ωB97M-V_tunnelling_factor_at_the_highest_saddle": [1.0, 1.0, 1.0, 1.0]}, "run_times": ["search over shapes, conformers and spins, with the learned potential OrbMol-v2, 4 runs (2 to 13 atoms): 10 to 63 s each on 4 vCPUs (AMD EPYC, Intel Xeon).", "ωB97X-D3(BJ) relaxations and vibrations, and single points in four functionals, in PySCF, 2 runs (6 to 13 atoms): 326 to 2,185 s each on 8 vCPUs (AMD EPYC).", "ωB97X-D3(BJ) relaxations and vibrations, and single points in four functionals, in PySCF, 2 runs (2 to 9 atoms): 8 to 112 s each on 4 vCPUs (AMD EPYC, Intel Xeon).", "search for a reaction's path, with the learned potential OrbMol-v2, 2 runs (15 atoms): 323 to 456 s each on 16 vCPUs (AMD EPYC).", "ωB97X-D3(BJ) saddle search and vibrations, and single points in four functionals, in PySCF (15 atoms): 2,551 s on 16 vCPUs (AMD EPYC).", "ωB97X-D3(BJ) relaxation of a complex, its vibrations, and single points in four functionals, in PySCF (15 atoms): 1,499 s on 16 vCPUs (AMD EPYC).", "CCSD(T) in a triple-zeta basis, and MP2 in that and a quadruple-zeta one, in PySCF, 2 runs (13 to 15 atoms): 5,330 to 6,645 s each on 32 vCPUs (AMD EPYC, Intel Xeon).", "CCSD(T) in a triple-zeta basis, and MP2 in that and a quadruple-zeta one, in PySCF (6 atoms): 504 s on 8 vCPUs (AMD EPYC).", "CCSD(T) in a triple-zeta basis, and MP2 in that and a quadruple-zeta one, in PySCF, 2 runs (2 to 9 atoms): 4 to 73 s each on 4 vCPUs (AMD EPYC, Intel Xeon)."]}